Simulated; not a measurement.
{"series": "Paramagnetic Ta on a cation's site, where that cation's formal charge and the defect's charge add to +2, with S = 3/2", "what_changes": "the host or the site, and with them perhaps the atom that holds the spin", "about": "These values are gathered from the members' own records, and the series may have further members that aren't given here. A pair of members is compared in the methods that have both. The methods disagree on it if two put it in opposite orders, each by more than any stated margin, and it's otherwise too close to tell if one is within that margin. Signs are counted likewise. A percentage is null where the mean size is within the margin. Agreement between methods doesn't show that they're right.", "quantities": [{"quantity": "the isotropic hyperfine coupling of ¹⁸¹Ta, in MHz", "methods_and_checks": ["These are calculated by DFT in VASP, in HSE06, a dielectric-dependent PBE0, r²SCAN and PBEsol, all at HSE06's static structure, with no spin–orbit coupling. Even in the hybrids, a small isotropic part can be off by tens of per cent or more for that reason, as each record's tests on radicals show. Each cell has one k-point. For the same spin density a coupling goes as 1/S. Against measured couplings, HSE06's median error in size was 7% for nuclei other than transition-metal guests' own, which passed our check, and 39% for those, which missed it: d³ and d⁵ ions were too small, and the d⁷ and d⁸ ions of Co, Ni and Cu too large."], "members": [{"member": "Ta_Al(-1) in wurtzite AlN", "note": "its one k-point may be rough; the PAW file's error in its metal's a is large. In PBEsol this coupling differs between the one k-point and a mesh by 82% of the larger.", "HSE06": -75.2, "DD-PBE0": -132.0, "PBEsol": 18.9}, {"member": "Ta_Al(-1) in α-Al₂O₃", "note": "the PAW file's error in its metal's a is large", "HSE06": -443.0, "DD-PBE0": -567.0, "PBEsol": -277.0}], "agreement": {"margin": 1.0, "all methods": {"on_each_member's_sign": {"agree": 1, "disagree": 1}, "on_each_pair's_order": {"agree": 1, "disagree": 0}}, "DD-PBE0 against HSE06": {"on_each_member's_sign": {"agree": 2, "disagree": 0}, "on_each_pair's_order": {"agree": 1, "disagree": 0}, "mean_difference": -90.4, "mean_absolute_difference_as_percent_of_the_mean_size": 34.9, "mean_absolute_difference_in_changes_between_members_as_percent_of_their_mean_size": 18.3}, "PBEsol against HSE06": {"on_each_member's_sign": {"agree": 1, "disagree": 1}, "on_each_pair's_order": {"agree": 1, "disagree": 0}, "mean_difference": 130.0, "mean_absolute_difference_as_percent_of_the_mean_size": 50.2, "mean_absolute_difference_in_changes_between_members_as_percent_of_their_mean_size": 19.5}}}, {"quantity": "the net spin in the space that is nearer to the guest than to any other atom, in electrons", "methods_and_checks": ["These are calculated by DFT in VASP, in HSE06, a dielectric-dependent PBE0, r²SCAN and PBEsol, all at HSE06's static structure, with no spin–orbit coupling. Even in the hybrids, a small isotropic part can be off by tens of per cent or more for that reason, as each record's tests on radicals show. Each cell has one k-point. For the same spin density a coupling goes as 1/S. Against measured couplings, HSE06's median error in size was 7% for nuclei other than transition-metal guests' own, which passed our check, and 39% for those, which missed it: d³ and d⁵ ions were too small, and the d⁷ and d⁸ ions of Co, Ni and Cu too large."], "members": [{"member": "Ta_Al(-1) in wurtzite AlN", "note": "its one k-point may be rough; the PAW file's error in its metal's a is large", "HSE06": 1.649, "DD-PBE0": 1.639, "r²SCAN": 1.617, "PBEsol": 1.476}, {"member": "Ta_Al(-1) in α-Al₂O₃", "note": "the PAW file's error in its metal's a is large", "HSE06": 2.045, "DD-PBE0": 2.063, "r²SCAN": 2.038, "PBEsol": 1.935}], "agreement": {"margin": 0.02, "all methods": {"on_each_member's_sign": {"agree": 2, "disagree": 0}, "on_each_pair's_order": {"agree": 1, "disagree": 0}}, "DD-PBE0 against HSE06": {"on_each_member's_sign": {"agree": 2, "disagree": 0}, "on_each_pair's_order": {"agree": 1, "disagree": 0}, "mean_difference": 0.004, "mean_absolute_difference_as_percent_of_the_mean_size": 0.8, "mean_absolute_difference_in_changes_between_members_as_percent_of_their_mean_size": 7.1}, "r²SCAN against HSE06": {"on_each_member's_sign": {"agree": 2, "disagree": 0}, "on_each_pair's_order": {"agree": 1, "disagree": 0}, "mean_difference": -0.0195, "mean_absolute_difference_as_percent_of_the_mean_size": 1.1, "mean_absolute_difference_in_changes_between_members_as_percent_of_their_mean_size": 6.3}, "PBEsol against HSE06": {"on_each_member's_sign": {"agree": 2, "disagree": 0}, "on_each_pair's_order": {"agree": 1, "disagree": 0}, "mean_difference": -0.141, "mean_absolute_difference_as_percent_of_the_mean_size": 7.7, "mean_absolute_difference_in_changes_between_members_as_percent_of_their_mean_size": 15.9}}}]}